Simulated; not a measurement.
{"material": "P4₂/mnm MoO₂(001) on Fm-3m LaAs(100)", "family": "metals on semiconductors and insulators", "design": {"substrate": "LaAs", "film": "MoO2 P4_2/mnm", "fit": 1}, "method": "Our DFT code. r²SCAN+rVV10 with PAW at 480 eV and a dipole correction, on two stoichiometric slabs that meet at one interface, in vacuum. A metal's slab is about 12 Å thick, and another's about 18 to 22 Å, or less in the densest crystals. The learned potential PET-MAD, with D3, thins the strained film, relaxes each slab's far face, and searches the placings of a few stored endings. It moves a magnetic metal, and some other magnets, only as a whole, and those thin as a usual metal does. For up to three pairs of endings, DFT then relaxes up to 6 Å on each side of the interface, with the rest of the film rigid, and the same atoms of each slab alone. The values are those of the pair with the highest work of separation less the cost of its two cuts, which is the potential's less what the bare slabs gain in DFT. Band edges are the unstrained bulk crystals' in HSE06, plus spin–orbit shifts from r²SCAN in VASP where an element is as heavy as Cu (in a magnet, only with Se, Br, Te or I). They are lined up by the atoms' potentials in each slab's middle, and followed to the interface along any field there. Where a metal's carriers enter r²SCAN's own bands, they are read just behind the relaxed atoms. The crystals were relaxed once beforehand in VASP's r²SCAN+rVV10, and PET-MAD ranked their faces.", "check_against_measurements": {"summary": "The barriers were compared with published measurements on 249 pairs, whatever face was measured and with a pair's two barriers related by its measured gap, and were 0.45 eV off for electrons and 0.53 for holes (root mean square), with the largest misses on wide gaps. Their differences between two substrates under one metal beat predicting none, though for electrons only narrowly without the gaps of over 5 eV, but those between two metals on one substrate didn't: they were 0.44 eV off against 0.38, though 70% of those measured at 0.2 eV or more had the right sign. The works were compared with those of 62 pairs, mostly from liquid drops on ceramics or glass and then raised by 28% (the median by which the solid metals' calculated surface energies exceed their liquids' measured surface tensions), and were 0.76 J/m² too high on average, most of all on nitrides, SiC and diamond, and their differences were worse than predicting none (1.04 against 0.54 J/m²). The dipole is unchecked. Where two metals' barriers were calculated to differ by 0.65 eV or more, the measured difference was typically a third of that, so a ranking of metals is the calculation's, and may not hold in real contacts. The 25 electron barriers that were calculated at 0.6 eV or less, with 1.5 eV or more for holes, were 0.5 eV too low on average. About a fifth of the library was added after this comparison: most of its magnets, ordered alloys and semimetals, every crystal of over 24 atoms, and those with Pr, Nd or a noble gas. Eleven electron barriers with those metals, seven of them Cr's, were then 0.77 eV off, or 0.43 without Cr on BN, which was 2.2 eV too low. Three more were stopped unfinished.", "properties": {"electron barrier": {"bar": "missed, with an error in a change of substrate of 0.63 eV, against a bar of 0.40 and 1.31 for predicting no change", "least_change_taken_as_resolved": "0.65 eV"}, "hole barrier": {"bar": "missed, with an error in a change of substrate of 0.80 eV, against a bar of 0.40 and 1.71 for predicting no change", "least_change_taken_as_resolved": "0.8 eV"}}, "failed": {"a barrier's change between two metals on one substrate": "an error of 0.44 eV, against a bar of 0.40 and 0.38 for predicting no change", "work of separation": "an error in a change of 1.04 J/m², against a bar of 0.45 and 0.54 for predicting no change"}}, "known_limit": "Against measurements of liquid metals on crystals with a gap, this method's works of separation did worse than predicting no change. They are those of ideal, clean faces, and can be many times the measured ones, above all on diamond, SiC and nitrides. Our DFT code often warns that a k-mesh, which is shifted off Γ, lacks the crystal's symmetry. For 107 bulk crystals with that warning, the HSE06 gaps were within 0.1 eV of VASP's. Its effect on the slabs is untested.", "no_result": "LaAs has no gap in HSE06 with spin–orbit coupling.", "run_times": ["r²SCAN+rVV10 potentials and edges of a bulk crystal in our DFT code (2 atoms): 5 s on 16 vCPUs (AMD EPYC).", "HSE06 band edges of a bulk crystal in our DFT code (2 atoms): 5 s on 16 vCPUs (AMD EPYC).", "structure search with the learned potential PET-MAD and D3 (188 atoms): 449 s on 16 vCPUs (AMD EPYC)."]}